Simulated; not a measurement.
{"title": "Diffusion of N through Au, as an interstitial", "series": ["Light impurities in Au, between the sites", "N in elemental metals, between the sites"], "method": "Plane-wave PAW DFT in VASP 6.6.1, in a neutral periodic cell of the ideal crystal, of fixed size, with no spin–orbit coupling. The supercells have no spin, though PBEsol tested the guest's main structures for a moment. The learned potentials PET-MAD-S 1.6 and PET-OMat-S 1.0 proposed structures and shaped the optimiser's steps, and give none of the values. r²SCAN relaxed them with quicker settings: a coarse 2×2×2 k-mesh, a smearing of 0.2 eV, a cutoff of 400 eV, and softer PAW datasets, some with fewer semicore shells. Those also gave the guest's force constants, by central differences with the host held still. Its final energies are single points at 500 eV, with the recommended or harder datasets, on a 5×5×5 mesh in the coarse mesh's density (Harris's energy), extrapolated from a smearing of 0.1 eV to none. For those each structure was given any symmetry that it had within 0.1 Å, and stretched to those datasets' lattice, which was relaxed at 800 eV. r²SCAN+rVV10, PBEsol and RPBE gave single points at those structures on the coarse mesh, stretched to each one's own lattice (for r²SCAN+rVV10 only to first order, by the pressure), and take r²SCAN's correction for the mesh and its force constants. Each relaxed its own gases and elements.", "search": "Between them the potentials found 5 forms and tried 35 paths. r²SCAN's runs on those that could matter numbered 3 for single points, 1 for relaxations and 1 for searches for saddles. Each new saddle that converged was followed down to its ends. Twenty random cases were searched again, harder and from another seed but with the same potentials. They gave no path that was over 0.02 eV (1%) lower. The guest may push out a host atom that stays near, but the crystal has no other defect. In a real film, grain boundaries are often much faster than the lattice.", "definitions": "A migration barrier is the highest saddle of the lowest path found on which the guest can travel without end in those directions, over its lowest form. Directions are on the conventional cell's three axes. The diffusivity is a lone interstitial's, from harmonic transition-state theory for each hop found, summed over the crystal's network of them. It counts only the guest's own vibrations, and leaves out the host's, tunnelling, recrossing, expansion, melting and changes of phase. The theory fails where a barrier is under a few kT, and an error of 0.1 eV is 0.75 decades at 400 °C. The activation energy and D₀ are those of the tangent to ln D against 1/kT. The permeability is the interstitials' steady flux times a film's thickness, with 1 bar of each named gas on one side and no guest on the other. It assumes a dilute solution, surfaces in equilibrium with the gases, and that no compound of the guest forms, so under a reactive gas it's only a coefficient, to be scaled down to the guest's real activity. A relaxation volume is the defect's swelling of the crystal at a fixed shape: the rise in the cell's pressure times its volume, over the bulk modulus for an even scaling of the perfect crystal. A free crystal's can differ much where the crystal is anisotropic or its atoms shift under pressure, and a small one even in sign. The strain energy is roughly what the even swelling would release, and hasn't been taken off.", "known_errors": "The main method was set against measurements of B, C, N or O in metals, few of which are the metals of chips: 17 activation energies were off by 11% on average (0.16 eV, at worst 0.59, and 8 too high), and their changes between hosts by 43%, with the right sign in 26 of the 27 large ones; 14 diffusivities were off by 1.3 decades on average (at worst 2.8, and 2 too high). That missed our marks for the diffusivities. Any other quantity here is unchecked. In tests, a still finer mesh moved barriers by up to 0.04 eV (3%) in eight cases, harder datasets at 600 eV by up to 0.01 eV (1%) in six, and a self-consistent density by as much in five. The fine mesh's own correction can be 0.2 eV (about 10%), so the path that the coarse one chose may not be quite the lowest. The cell's size wasn't tested. Relaxation volumes come from the coarse mesh, and were up to 12% off for five interstitials, and probably about 20% for copper's vacancy, though one doubtful test gave 50%. A hop that seemed to lie well under the highest had only one single point, which can miss its top.", "host": {"name": "Au", "structure": "face-centred cubic", "space_group": "Fm-3m (225)", "r²SCAN lattice constants, Å": [4.127, 4.127, 4.127], "r²SCAN bulk modulus, under a uniform stretch with no relaxation, GPa": 154, "supercell": "108 sites, about 12 Å or more from their images"}, "traps": "In r²SCAN, a vacancy binds this guest by 0.11 eV. Such traps lower the effective diffusivity, but not the steady permeation by interstitials.", "values": {"migration barrier in all three dimensions, eV": {"static": {"r²SCAN": 0.69, "r²SCAN+rVV10": 0.68, "PBEsol": 0.72, "RPBE": 0.64}, "with zero-point energies": {"r²SCAN": 0.65, "r²SCAN+rVV10": 0.65, "PBEsol": 0.69, "RPBE": 0.6}}, "agreement": "r²SCAN, r²SCAN+rVV10, PBEsol and RPBE put the lowest static barrier from 0.64 to 0.72 eV, a spread of 12% of r²SCAN's value.", "diffusivity": {"log₁₀ D, with D in m²/s": {"100 °C": {"r²SCAN": -15.4, "r²SCAN+rVV10": -15.3, "PBEsol": -15.8, "RPBE": -14.7}, "400 °C": {"r²SCAN": -11.3, "r²SCAN+rVV10": -11.3, "PBEsol": -11.5, "RPBE": -10.9}, "800 °C": {"r²SCAN": -9.4, "r²SCAN+rVV10": -9.4, "PBEsol": -9.5, "RPBE": -9.1}}, "activation energy at 400 °C, eV": {"r²SCAN": 0.68, "r²SCAN+rVV10": 0.68, "PBEsol": 0.71, "RPBE": 0.63}, "log₁₀ D₀ at 400 °C, with D₀ in m²/s": {"r²SCAN": -6.2, "r²SCAN+rVV10": -6.2, "PBEsol": -6.2, "RPBE": -6.2}}, "log₁₀ of the permeability, in atoms m⁻¹ s⁻¹": {"under N₂": {"100 °C": {"r²SCAN": -42.9, "r²SCAN+rVV10": -41.7, "PBEsol": -40.3, "RPBE": -44.9}, "400 °C": {"r²SCAN": -15.6, "r²SCAN+rVV10": -14.9, "PBEsol": -14.1, "RPBE": -16.7}, "800 °C": {"r²SCAN": -2.8, "r²SCAN+rVV10": -2.4, "PBEsol": -1.9, "RPBE": -3.5}}, "under NH₃ and H₂": {"100 °C": {"r²SCAN": -46.1, "r²SCAN+rVV10": -45.0, "PBEsol": -46.8, "RPBE": -46.0}, "400 °C": {"r²SCAN": -14.8, "r²SCAN+rVV10": -14.2, "PBEsol": -15.2, "RPBE": -14.7}, "800 °C": {"r²SCAN": -0.1, "r²SCAN+rVV10": 0.3, "PBEsol": -0.3, "RPBE": 0.0}}}}, "the lowest form, in r²SCAN": {"form": "The guest lies 1.78 Å from the nearest site, which is one of Au.", "guest's nearest atoms' distances, Å": {"Au": [2.07, 2.07, 2.07, 2.07]}, "guest's Bader charge, e": -0.74, "guest's Bader volume, Å³": 9.1, "quanta of the guest's vibrations, meV": [60, 60, 60], "relaxation volume, Å³": 12.4, "strain energy of the fixed cell, eV": 0.04, "atoms around the guest (x y z from it, Å)": "Au 1.20 1.20 1.20; Au -1.20 -1.20 1.20; Au 1.20 -1.20 -1.20; Au -1.20 1.20 -1.20; Au 1.03 1.03 -3.12; Au -1.03 -1.03 -3.12; Au 1.03 -1.03 3.12; Au -1.03 1.03 3.12; Au -3.12 1.03 1.03; Au 3.12 -1.03 1.03; Au 1.03 -3.12 1.03; Au -1.03 3.12 1.03; Au -3.12 -1.03 -1.03; Au 3.12 1.03 -1.03; Au 1.03 3.12 -1.03; Au -1.03 -3.12 -1.03"}, "the highest saddle for travel in all three dimensions, in r²SCAN": {"on a hop in which": "the guest moves 1.77 Å", "form": "The guest lies 1.74 Å from the nearest site, which is one of Au.", "guest's nearest atoms' distances, Å": {"Au": [2.08, 2.08, 2.08, 2.66, 2.66, 2.66]}, "guest's Bader charge, e": -0.76, "guest's Bader volume, Å³": 9.2, "quanta of the guest's vibrations across the path, meV": [57, 57], "relaxation volume, Å³": 12.2, "strain energy of the fixed cell, eV": 0.04, "atoms around the guest (x y z from it, Å)": "Au 0.57 0.57 1.92; Au 0.57 -1.92 -0.57; Au -1.92 0.57 -0.57; Au 0.46 0.46 -2.57; Au 2.57 0.46 -0.46; Au 0.46 2.57 -0.46; Au -1.63 -1.63 1.63; Au -1.62 -1.62 -2.51; Au 2.51 -1.62 1.62; Au -1.62 2.51 1.62"}, "path": {"about": "These hops can be repeated without end, with any steps between forms that differ by under 0.35 Å, which are taken to have no barrier and aren't listed. Energies here are r²SCAN's with the quicker settings, which can be 0.1 eV or more off, over form A, which is the lowest. A form with no energy wasn't fully relaxed in DFT, and its shape may be a learned potential's.", "forms": {"A": {"energy, eV": 0.0, "form": "The guest lies 1.78 Å from the nearest site, which is one of Au.", "guest's nearest atoms' distances, Å": {"Au": [2.07, 2.07, 2.07, 2.07]}}, "B": {"energy, eV": null, "form": "The guest lies 2.05 Å from the nearest site, which is one of Au.", "guest's nearest atoms' distances, Å": {"Au": [2.21, 2.21, 2.22, 2.23, 2.23, 2.23]}}}, "hops": [{"from": "A", "to": "B", "in which": "the guest moves 1.77 Å", "top, eV": 0.59}, {"from": "B", "to": "A", "in which": "the guest moves 1.77 Å", "top, eV": 0.59}]}, "run_times": ["a perfect crystal, relaxed in r²SCAN in VASP, 3 runs (1 atoms): 52 to 102 s each on 32 vCPUs (AMD EPYC).", "a perfect crystal, relaxed in PBEsol in VASP, 2 runs (1 atoms): 42 to 45 s each on 32 vCPUs (AMD EPYC).", "a perfect crystal, relaxed in RPBE in VASP, 2 runs (1 atoms): 50 to 63 s each on 32 vCPUs (AMD EPYC).", "a perfect crystal, relaxed in r²SCAN+rVV10 in VASP, 2 runs (1 atoms): 89 to 118 s each on 32 vCPUs (AMD EPYC).", "a reference gas, relaxed in r²SCAN in VASP, with its vibrations, 3 runs (2 to 4 atoms): 197 to 542 s each on 16 vCPUs (AMD EPYC).", "a reference gas, relaxed in PBEsol in VASP, with its vibrations, 3 runs (2 to 4 atoms): 131 to 211 s each on 16 vCPUs (AMD EPYC).", "a reference gas, relaxed in RPBE in VASP, with its vibrations, 3 runs (2 to 4 atoms): 90 to 210 s each on 16 vCPUs (AMD EPYC).", "a reference gas, relaxed in r²SCAN+rVV10 in VASP, with its vibrations, 3 runs (2 to 4 atoms): 550 to 1,448 s each on 16 vCPUs (AMD EPYC).", "single points in r²SCAN and r²SCAN+rVV10 in VASP, with Bader charges by critic2, and r²SCAN's levels on the fine mesh, 3 runs (108 to 109 atoms): 2,389 to 3,553 s each on 32 vCPUs (AMD EPYC).", "a PBEsol single point in VASP, on the coarse mesh, 3 runs (108 to 109 atoms): 566 to 836 s each on 16 vCPUs (AMD EPYC).", "a RPBE single point in VASP, on the coarse mesh, 3 runs (108 to 109 atoms): 899 to 1,063 s each on 16 vCPUs (AMD EPYC, Intel Xeon).", "a search for forms and paths with the learned potential PET-MAD-S 1.6, which only proposes structures (109 atoms): 256 s on 8 vCPUs (Intel Xeon).", "a search for forms and paths with the learned potential PET-OMat-S 1.0, which only proposes structures (109 atoms): 509 s on 8 vCPUs (AMD EPYC).", "the choice of the next runs, with any further paths from the learned potential PET-MAD-S 1.6, 3 runs: 2 to 3 s each on 4 vCPUs (AMD EPYC).", "a r²SCAN single point in VASP, to screen a proposed structure, 3 runs (109 atoms): 700 to 993 s each on 16 vCPUs (AMD EPYC, Intel Xeon).", "a r²SCAN relaxation in VASP, with the guest's force constants (109 atoms): 4,037 s on 32 vCPUs (Intel Xeon).", "a r²SCAN search for a saddle in VASP, with the guest's force constants and a descent to its ends (109 atoms): 5,480 s on 32 vCPUs (AMD EPYC).", "PBEsol single points in VASP, with and without spin, 2 runs (109 atoms): 2,452 to 2,576 s each on 16 vCPUs (Intel Xeon)."]}